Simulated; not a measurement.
{"formula": "RuW2Te4", "space_group": "P1", "property": "effective masses", "method": {"name": "r²SCAN+rVV10 without spin–orbit coupling or phonons, as the bare bands' conductivity masses, averaged over each edge's carriers at 300 K", "program": "The DFT code and BoltzTraP2 26.3.1", "known_error": "We have no test on the edges of a gap that may lie between d levels, whose masses depend strongly on the functional."}, "notes": ["A carrier's mass is the harmonic mean over directions.", "The distance to the next band is the least at one k-point, among the states within 0.1 eV of the edge.", "Spin–orbit coupling on its heavy atoms can change the masses markedly.", "Coordinates of k are in the reciprocal axes of the conventional cell.", "The remaining notes are on the crystal's structure and ground state.", "The ground state's two gaps alone don't show whether spin–orbit coupling has inverted the bands.", "With spin–orbit coupling a gap in r²SCAN+rVV10 is usually too narrow, unless the bands are inverted, so it needn't be nearer the real one than the gap without."], "caution": "Some of these results are doubtful; see the notes after them.", "values": {"electron_mass_mₑ": 1.4, "electron_masses_by_direction_mₑ": {"at 18° from [1−11]": 0.82, "at 23° from [10−1]": 1.5, "at 21° from [111]": 3.0}, "electron_density_of_states_mass_mₑ": 2.1, "effective_density_of_conduction_states_at_300_K_per_cm3": 7.7e+19, "conduction_bottom_at": "zone-boundary point k = (−0.5, 0.5, 0.5)", "distance_to_the_next_conduction_band_eV": 0.29, "hole_mass_mₑ": 0.93, "hole_masses_by_direction_mₑ": {"at 19° from [11−1]": 0.53, "at 16° from [1−10]": 1.2, "at 16° from [111]": 2.0}, "hole_density_of_states_mass_mₑ": 1.9, "effective_density_of_valence_states_at_300_K_per_cm3": 6.5e+19, "valence_top_at": "near k = (0.15, 0.03, 0.09)", "distance_to_the_next_valence_band_eV": 0.07}, "structure": {"cell": {"a": 7.042, "b": 7.111, "c": 7.123, "alpha": 92.56, "beta": 93.6, "gamma": 94.99}, "sites": [["Ru", "1a", 0, 0, 0], ["Ru", "1a", 0.1301, 0.6908, 0.1634], ["W", "1a", 0.0855, 0.4944, 0.8189], ["W", "1a", 0.2968, 0.8284, 0.8624], ["W", "1a", 0.7926, 0.6523, 0.9497], ["W", "1a", 0.9597, 0.7901, 0.6588], ["Te", "1a", 0.1669, 0.1304, 0.6859], ["Te", "1a", 0.2852, 0.6262, 0.522], ["Te", "1a", 0.3313, 0.0261, 0.2001], ["Te", "1a", 0.4209, 0.5043, 0.0366], ["Te", "1a", 0.6677, 0.9785, 0.7845], ["Te", "1a", 0.7413, 0.4475, 0.6141], ["Te", "1a", 0.8228, 0.8528, 0.2856], ["Te", "1a", 0.9186, 0.3529, 0.1458]], "relaxed_in": "r²SCAN+rVV10", "starting_structure": "a guess, made by putting other elements into another crystal's structure, and relaxing or resizing it with learned potentials"}, "ground_state": {"method": "r²SCAN+rVV10", "program": "dft", "energy_above_hull_meV_per_atom": 56, "magnetic_order": "none"}, "notes_on_the_results": {"notes": ["HSE06 puts the conduction bottom at zone-boundary point k = (0, 0.5, −0.5), so the electrons' masses may differ from these.", "The remaining notes are on the crystal's structure and ground state.", "In r²SCAN+rVV10, a gap as narrow as this crystal's is often half the real one, or less."]}, "run_times": {"this_property": ["r²SCAN+rVV10 single point with band energies, 6 runs (14 atoms, 90 k-points): from 17 s (bands at 1 k-point) to 92 s (bands at 320 k-points) on 16 vCPUs (AMD EPYC), summing to 5.4 min.", "BoltzTraP2, band interpolation and Boltzmann transport (14 atoms, 4 bands, 592 irreducible k-points): 8 s on 4 vCPUs (AMD EPYC).", "Together these used 87 vCPU-minutes."]}}